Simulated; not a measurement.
{"material": "P4₂/nmc HfO₂(001) on Amm2 BaTiO₃(100)", "family": "junctions of semiconductors and insulators", "design": {"substrate": "BaTiO3 Amm2", "film": "HfO2 P4_2/nmc", "fit": 1}, "method": "One abrupt interface between two stoichiometric slabs in vacuum, at 0 K, with the film strained to the substrate. Indices are on the axes of each space group's standard setting. Each crystal was relaxed beforehand in r²SCAN+rVV10 in VASP. The learned potential PET-MAD ranked its faces and endings, and with D3 chose the arrangement, and but for magnetic metals and some other magnets set the film's thinning and inner displacements and each slab's far face, which DFT holds as they are. r²SCAN+rVV10 in our DFT code (PAW, 480 eV, dipole correction) relaxed up to 6 Å on each side of the interface, and the same atoms of each slab alone, for up to three pairs of endings. The values are those of the pair with the highest work of separation less the cost of its two cuts, which is the potential's less what the bare slabs gain in DFT. Band edges are those of the unstrained bulk crystals in HSE06, plus any spin–orbit shift from r²SCAN in VASP, lined up by the atoms' potentials in each slab's middle, and followed to the interface along any field there.", "check_against_measurements": {"summary": "The valence offsets were compared with published measurements on 103 pairs, whatever face was measured, and the conduction offsets on 40, many of them derived from measured gaps. They were 0.91 and 0.93 eV off (root mean square). Half of the valence offsets were within 0.38 eV, but 19 missed by over 1 eV, and the worst by 3.9 eV. Sorted afterwards, those with a face that is said to be made neutral by a partly filled plane, or with a warning of a field, did no better than predicting no change, and those with a gap of over 6 eV were about 1.2 eV off. The work and the dipole are unchecked. About a fifth of the library was added after this comparison: most of its magnets, ordered alloys and semimetals, every crystal of over 24 atoms, and those with Pr, Nd or a noble gas.", "properties": {"valence offset": {"bar": "missed, with a mean error in a change of 0.92 eV, against a bar of 0.35 and 1.76 for predicting no change", "least_change_taken_as_resolved": "0.95 eV"}, "conduction offset": {"bar": "missed, with a mean error in a change of 0.70 eV, against a bar of 0.35 and 1.42 for predicting no change", "least_change_taken_as_resolved": "0.95 eV"}}}, "warnings": ["Nothing tests how far the two crystals would react in time, or whether this interface could be grown. Other faces, endings or oxygen contents can give very different values."], "caution": "Some of these results are doubtful; see the notes after them.", "substrate": {"formula": "BaTiO3", "space_group": "Amm2", "lattice_lengths_A": [3.972, 5.668, 5.683], "face": "(100)", "cells_in_the_ending": 1, "outer_planes_before_relaxing": "TiO₂, BaO at 2.0 Å", "on_the_relaxed_bare_face": "each element's outermost atom lies at a depth of 0.0 Å for O, 0.1 Å for Ti and 1.9 Å for Ba", "hse06_gap_eV": 3.52, "r2scan_rvv10_gap_without_spin_orbit_coupling_eV": 2.44, "spin_orbit_coupling_included": true, "bare_ionisation_energy_eV": 7.5, "bare_electron_affinity_eV": 3.99}, "film": {"formula": "HfO2", "space_group": "P4_2/nmc", "lattice_lengths_A": [3.564, 3.564, 5.152], "face": "(001)", "cells_in_the_ending": 1, "outer_planes_before_relaxing": "O, Hf at 1.0 Å, O at 2.1 Å, O at 2.6 Å", "on_the_relaxed_bare_face": "each element's outermost atom lies at a depth of 0.0 Å for O and 0.9 Å for Hf", "note": "The lattice lengths are the unstrained crystal's, and the bare levels the strained film's.", "hse06_gap_eV": 6.3, "r2scan_rvv10_gap_without_spin_orbit_coupling_eV": 5.16, "spin_orbit_coupling_included": true, "bare_ionisation_energy_eV": 9.04, "bare_electron_affinity_eV": 2.73}, "fit": "5 cells of HfO₂(001) on 4 of BaTiO₃(100), with [2-10] along [011], in 64.4 Å² and 205 atoms; the film is strained by +0.9% and +0.6% in the plane and −0.1% along its normal", "values": {"valence_offset_eV": -0.83, "conduction_offset_eV": 1.96, "work_of_separation_J_per_m2": 1.65, "shortest_distance_across_A": 1.92, "interface_dipole_eV": 0.7, "alignment": "straddling (type I), with the lower conduction edge in BaTiO₃ and the higher valence edge in BaTiO₃"}, "standard_errors": {}, "definitions": {"valence_offset_eV": "The film's valence edge less the substrate's.", "conduction_offset_eV": "The film's conduction edge less the substrate's.", "work_of_separation_J_per_m2": "The energy to part the interface into two relaxed slabs, with the film still strained.", "shortest_distance_across_A": "The shortest distance between an atom of the substrate and one of the film.", "interface_dipole_eV": "How far joining raises the film's levels against the substrate's, from where a common vacuum level puts them."}, "search": ["the learned potential PET-MAD, with D3's dispersion, relaxed 32 placings of 2 pairs of endings, and has a work of separation of 1.62 J/m² for this one", "BaTiO₃ ends, before relaxing and in one cell of its face, in TiO₂, BaO at 2.0 Å", "HfO₂ ends, before relaxing and in one cell of its face, in O, Hf at 1.0 Å, O at 2.1 Å, O at 2.6 Å"], "other_endings": ["in the same DFT with BaTiO₃ ending in BaO, TiO₂ at 2.0 Å, which ranks 1.27 J/m² behind: valence offset −4.55 eV, conduction offset −1.76 eV, dipole +0.58 eV and work of separation 0.38 J/m², with a bare ionisation energy of 3.91 eV for BaTiO₃ and O–Ba nearest across (its joined cell's furthest atom, of Hf, moved 0.74 Å; less sure, for a field in a slab and next to no gap in the joined cell)"], "bonding": "shortest distance across 1.92 Å (O–Ti, the film's atom first); contacts within 1.17 times their covalent radii and 0.7 Å of both atoms' shortest: O–Ti 6.2 per nm² at 1.92–2.33 Å, Hf–O 4.7 per nm² at 1.99–2.21 Å", "structure": {"cell_A": [[8.027, 0.0, 0.0], [0.021, 8.027, 0.0], [0.0, 0.0, 50.4]], "symbols": "Ba O Ti O O Ba O Ti O O Ba O Ti O O Ba O Ti O O Ba O Ti O O Ba O Ti O O Ba O Ti O O Ba O Ti O O Ba O Ti O O Ba O Ti O O Ba O Ti O O Ba O Ti O O Ba O Ti O O Ba O Ti O O Ba O Ti O O Ba O Ti O O Ba O Ti O O Ba O Ti O O Ba O Ti O O Ba O Ti O O O Hf O O Hf O O Hf O O Hf O O Hf O O Hf O O Hf O O Hf O O Hf O O Hf O O Hf O O Hf O O Hf O O Hf O O Hf O O Hf O O Hf O O Hf O O Hf O O Hf O O Hf O O Hf O O Hf O O Hf O O Hf O O Hf O O Hf O O Hf O O Hf O O Hf O O Hf O O Hf O O Hf O O Hf O O Hf O", "substrate_atoms": 100, "positions_from_the_learned_potential_A": [[0.03, 8.02, 6.68], [2.07, 2.06, 6.63], [1.98, 1.97, 8.52], [2.05, 0.07, 8.54], [0.07, 2.05, 8.54], [0.01, 0.0, 10.57], [2.07, 2.06, 10.56], [1.97, 1.97, 12.53], [2.06, 0.08, 12.53], [0.09, 2.06, 12.53], [0.01, 0.01, 14.52], [2.07, 2.06, 14.52], [1.97, 1.97, 16.51], [2.06, 0.08, 16.51], [0.09, 2.06, 16.51], [0.01, 0.01, 18.49], [2.07, 2.06, 18.49], [1.93, 1.94, 20.49], [2.05, 0.09, 20.47], [0.09, 2.05, 20.44], [0.04, 7.99, 22.65], [1.93, 2.08, 22.48], [2.22, 1.96, 24.46], [2.09, 0.17, 24.33], [0.67, 2.12, 25.49], [0.02, 4.01, 6.68], [2.08, 6.08, 6.63], [1.99, 5.99, 8.52], [2.06, 4.08, 8.54], [0.08, 6.06, 8.54], [0.02, 4.02, 10.57], [2.08, 6.08, 10.56], [1.98, 5.98, 12.53], [2.07, 4.09, 12.53], [0.1, 6.07, 12.53], [0.02, 4.02, 14.52], [2.08, 6.08, 14.52], [1.98, 5.98, 16.51], [2.07, 4.09, 16.51], [0.1, 6.07, 16.51], [0.02, 4.02, 18.49], [2.08, 6.08, 18.49], [1.94, 5.99, 20.46], [2.05, 4.12, 20.46], [0.09, 6.08, 20.47], [0.07, 4.04, 22.45], [2.0, 6.13, 22.43], [2.21, 5.91, 24.38], [2.04, 4.17, 24.22], [7.82, 5.99, 24.76], [4.04, 8.02, 6.68], [6.08, 2.06, 6.63], [6.0, 1.97, 8.52], [6.06, 0.07, 8.54], [4.08, 2.05, 8.54], [4.02, 0.0, 10.57], [6.08, 2.06, 10.56], [5.98, 1.97, 12.53], [6.07, 0.08, 12.53], [4.1, 2.06, 12.53], [4.02, 0.01, 14.52], [6.08, 2.06, 14.52], [5.98, 1.97, 16.51], [6.07, 0.08, 16.51], [4.1, 2.06, 16.51], [4.02, 0.01, 18.49], [6.08, 2.06, 18.49], [6.01, 1.91, 20.48], [6.09, 0.08, 20.44], [4.14, 2.04, 20.52], [4.05, 7.99, 22.46], [6.26, 1.93, 22.47], [5.87, 2.06, 24.39], [6.29, 0.37, 24.96], [4.12, 2.03, 24.13], [4.03, 4.01, 6.68], [6.09, 6.08, 6.63], [6.01, 5.99, 8.52], [6.07, 4.08, 8.54], [4.09, 6.06, 8.54], [4.03, 4.02, 10.57], [6.09, 6.08, 10.56], [5.99, 5.98, 12.53], [6.08, 4.09, 12.53], [4.11, 6.07, 12.53], [4.03, 4.02, 14.52], [6.09, 6.08, 14.52], [5.99, 5.98, 16.51], [6.08, 4.09, 16.51], [4.11, 6.07, 16.51], [4.03, 4.02, 18.49], [6.09, 6.08, 18.49], [6.0, 5.98, 20.49], [6.1, 4.12, 20.51], [4.12, 6.08, 20.47], [4.0, 4.02, 22.34], [6.09, 6.17, 22.48], [5.96, 5.72, 24.45], [6.05, 4.0, 24.05], [4.04, 6.01, 24.35], [1.85, 0.53, 43.77], [2.67, 6.95, 42.84], [4.28, 7.75, 41.92], [1.85, 0.53, 41.17], [3.45, 1.34, 40.21], [4.3, 7.77, 39.22], [1.87, 0.55, 38.61], [2.68, 6.97, 37.6], [4.29, 7.77, 36.58], [1.87, 0.55, 36.06], [3.47, 1.35, 35.03], [4.29, 7.77, 34.0], [1.87, 0.55, 33.49], [2.68, 6.97, 32.46], [4.36, 7.66, 31.46], [1.89, 0.45, 30.85], [3.46, 1.46, 29.91], [4.51, 7.8, 28.92], [1.99, 0.73, 28.27], [2.95, 7.13, 27.54], [4.12, 0.04, 26.35], [3.47, 5.35, 43.77], [4.27, 3.74, 42.84], [5.88, 4.54, 41.92], [3.47, 5.35, 41.17], [5.07, 6.16, 40.21], [5.89, 4.56, 39.22], [3.49, 5.37, 38.61], [4.28, 3.76, 37.6], [5.89, 4.56, 36.58], [3.49, 5.36, 36.06], [5.09, 6.17, 35.03], [5.89, 4.56, 34.0], [3.49, 5.37, 33.49], [4.28, 3.76, 32.46], [5.89, 4.58, 31.44], [3.48, 5.26, 30.9], [5.07, 6.09, 29.94], [6.01, 4.6, 28.87], [3.66, 5.4, 28.31], [4.63, 3.84, 27.28], [5.86, 5.32, 26.35], [6.68, 6.95, 43.77], [7.48, 5.35, 42.84], [1.07, 6.15, 41.92], [6.69, 6.95, 41.17], [0.26, 7.76, 40.21], [1.08, 6.17, 39.22], [6.71, 6.97, 38.61], [7.5, 5.37, 37.6], [1.08, 6.17, 36.58], [6.7, 6.97, 36.06], [0.28, 7.77, 35.03], [1.08, 6.17, 34.0], [6.7, 6.97, 33.49], [7.5, 5.37, 32.46], [1.14, 6.03, 31.48], [6.8, 6.96, 30.68], [0.25, 8.0, 29.69], [1.23, 6.41, 28.84], [7.15, 7.4, 27.79], [7.85, 5.77, 26.87], [1.78, 6.16, 26.24], [0.26, 3.74, 43.77], [1.05, 2.14, 42.84], [2.66, 2.94, 41.92], [0.26, 3.74, 41.17], [1.86, 4.55, 40.21], [2.68, 2.96, 39.22], [0.28, 3.76, 38.61], [1.07, 2.15, 37.6], [2.68, 2.95, 36.58], [0.27, 3.76, 36.06], [1.88, 4.56, 35.03], [2.68, 2.96, 34.0], [0.27, 3.76, 33.49], [1.07, 2.15, 32.46], [2.74, 2.79, 31.5], [0.28, 3.74, 30.8], [1.79, 4.74, 29.83], [2.59, 3.06, 29.0], [0.49, 4.18, 27.9], [1.32, 2.46, 27.35], [3.03, 2.94, 26.38], [5.07, 2.13, 43.77], [5.87, 0.53, 42.84], [7.48, 1.33, 41.92], [5.07, 2.13, 41.17], [6.67, 2.95, 40.21], [7.49, 1.35, 39.22], [5.09, 2.16, 38.61], [5.88, 0.55, 37.6], [7.49, 1.35, 36.58], [5.08, 2.15, 36.06], [6.69, 2.96, 35.03], [7.49, 1.35, 34.0], [5.08, 2.16, 33.49], [5.88, 0.55, 32.46], [7.51, 1.33, 31.37], [5.11, 2.12, 30.98], [6.61, 2.98, 29.91], [7.64, 1.7, 28.7], [5.0, 2.2, 28.48], [5.75, 0.73, 27.11], [5.93, 2.58, 26.23]], "relaxed_positions_A": [[0.03, 8.02, 6.68], [2.07, 2.06, 6.63], [1.98, 1.97, 8.52], [2.05, 0.07, 8.54], [0.07, 2.05, 8.54], [0.01, 0.0, 10.57], [2.07, 2.06, 10.56], [1.97, 1.97, 12.53], [2.06, 0.08, 12.53], [0.09, 2.06, 12.53], [0.01, 0.01, 14.52], [2.07, 2.06, 14.52], [1.97, 1.97, 16.51], [2.06, 0.08, 16.51], [0.09, 2.06, 16.51], [0.01, 0.01, 18.49], [2.07, 2.06, 18.49], [1.93, 1.94, 20.49], [2.05, 0.09, 20.47], [0.09, 2.05, 20.44], [0.04, 7.99, 22.64], [1.93, 2.08, 22.49], [2.23, 1.96, 24.45], [2.09, 0.17, 24.33], [0.67, 2.12, 25.5], [0.02, 4.01, 6.68], [2.08, 6.08, 6.63], [1.99, 5.99, 8.52], [2.06, 4.08, 8.54], [0.08, 6.06, 8.54], [0.02, 4.02, 10.57], [2.08, 6.08, 10.56], [1.98, 5.98, 12.53], [2.07, 4.09, 12.53], [0.1, 6.07, 12.53], [0.02, 4.02, 14.52], [2.08, 6.08, 14.52], [1.98, 5.98, 16.51], [2.07, 4.09, 16.51], [0.1, 6.07, 16.51], [0.02, 4.02, 18.49], [2.08, 6.08, 18.49], [1.95, 5.99, 20.46], [2.05, 4.11, 20.45], [0.09, 6.08, 20.47], [0.07, 4.05, 22.44], [2.0, 6.13, 22.43], [2.2, 5.91, 24.38], [2.03, 4.17, 24.22], [7.82, 5.99, 24.76], [4.04, 8.02, 6.68], [6.08, 2.06, 6.63], [6.0, 1.97, 8.52], [6.06, 0.07, 8.54], [4.08, 2.05, 8.54], [4.02, 0.0, 10.57], [6.08, 2.06, 10.56], [5.98, 1.97, 12.53], [6.07, 0.08, 12.53], [4.1, 2.06, 12.53], [4.02, 0.01, 14.52], [6.08, 2.06, 14.52], [5.98, 1.97, 16.51], [6.07, 0.08, 16.51], [4.1, 2.06, 16.51], [4.02, 0.01, 18.49], [6.08, 2.06, 18.49], [6.01, 1.92, 20.48], [6.09, 0.08, 20.44], [4.13, 2.03, 20.52], [4.05, 7.99, 22.46], [6.26, 1.93, 22.48], [5.88, 2.06, 24.39], [6.3, 0.37, 24.98], [4.12, 2.03, 24.13], [4.03, 4.01, 6.68], [6.09, 6.08, 6.63], [6.01, 5.99, 8.52], [6.07, 4.08, 8.54], [4.09, 6.06, 8.54], [4.03, 4.02, 10.57], [6.09, 6.08, 10.56], [5.99, 5.98, 12.53], [6.08, 4.09, 12.53], [4.11, 6.07, 12.53], [4.03, 4.02, 14.52], [6.09, 6.08, 14.52], [5.99, 5.98, 16.51], [6.08, 4.09, 16.51], [4.11, 6.07, 16.51], [4.03, 4.02, 18.49], [6.09, 6.08, 18.49], [6.0, 5.98, 20.48], [6.09, 4.12, 20.51], [4.12, 6.08, 20.47], [4.0, 4.02, 22.35], [6.09, 6.17, 22.49], [5.96, 5.73, 24.45], [6.06, 4.0, 24.06], [4.03, 6.0, 24.35], [1.85, 0.53, 43.76], [2.67, 6.95, 42.83], [4.28, 7.75, 41.91], [1.86, 0.53, 41.16], [3.46, 1.34, 40.2], [4.3, 7.77, 39.21], [1.88, 0.55, 38.6], [2.69, 6.97, 37.59], [4.3, 7.77, 36.57], [1.87, 0.54, 36.05], [3.48, 1.35, 35.02], [4.3, 7.77, 33.99], [1.87, 0.55, 33.48], [2.69, 6.97, 32.45], [4.36, 7.66, 31.46], [1.88, 0.46, 30.85], [3.46, 1.45, 29.9], [4.5, 7.8, 28.93], [1.98, 0.73, 28.27], [2.94, 7.13, 27.55], [4.1, 0.06, 26.37], [3.47, 5.34, 43.76], [4.27, 3.74, 42.83], [5.88, 4.54, 41.91], [3.48, 5.34, 41.16], [5.07, 6.15, 40.2], [5.9, 4.56, 39.21], [3.49, 5.37, 38.6], [4.28, 3.76, 37.59], [5.89, 4.56, 36.57], [3.49, 5.36, 36.05], [5.09, 6.16, 35.02], [5.89, 4.56, 33.99], [3.49, 5.36, 33.48], [4.28, 3.76, 32.45], [5.89, 4.58, 31.43], [3.49, 5.27, 30.9], [5.07, 6.09, 29.93], [6.01, 4.6, 28.87], [3.65, 5.39, 28.32], [4.64, 3.84, 27.28], [5.86, 5.33, 26.35], [6.69, 6.95, 43.76], [7.49, 5.34, 42.83], [1.07, 6.14, 41.91], [6.69, 6.95, 41.16], [0.26, 7.76, 40.2], [1.08, 6.16, 39.21], [6.71, 6.97, 38.6], [7.5, 5.36, 37.59], [1.08, 6.16, 36.57], [6.7, 6.97, 36.05], [0.28, 7.77, 35.02], [1.08, 6.16, 33.99], [6.7, 6.97, 33.48], [7.5, 5.36, 32.45], [1.14, 6.03, 31.48], [6.8, 6.96, 30.68], [0.26, 8.01, 29.68], [1.24, 6.41, 28.85], [7.15, 7.39, 27.8], [7.85, 5.77, 26.87], [1.77, 6.17, 26.25], [0.26, 3.74, 43.76], [1.06, 2.13, 42.83], [2.67, 2.93, 41.91], [0.26, 3.74, 41.16], [1.86, 4.55, 40.2], [2.68, 2.95, 39.21], [0.28, 3.76, 38.6], [1.07, 2.15, 37.59], [2.68, 2.95, 36.57], [0.27, 3.75, 36.05], [1.88, 4.56, 35.02], [2.68, 2.95, 33.99], [0.27, 3.76, 33.48], [1.07, 2.15, 32.45], [2.74, 2.8, 31.5], [0.28, 3.74, 30.8], [1.8, 4.73, 29.83], [2.6, 3.06, 29.01], [0.5, 4.19, 27.9], [1.32, 2.46, 27.35], [3.04, 2.94, 26.39], [5.07, 2.13, 43.76], [5.87, 0.53, 42.83], [7.48, 1.33, 41.91], [5.07, 2.13, 41.16], [6.67, 2.94, 40.2], [7.49, 1.35, 39.21], [5.09, 2.15, 38.6], [5.88, 0.55, 37.59], [7.49, 1.35, 36.57], [5.08, 2.15, 36.05], [6.69, 2.95, 35.02], [7.49, 1.35, 33.99], [5.08, 2.15, 33.48], [5.88, 0.55, 32.45], [7.5, 1.33, 31.37], [5.11, 2.13, 30.98], [6.61, 2.97, 29.91], [7.64, 1.7, 28.69], [5.0, 2.2, 28.48], [5.76, 0.73, 27.09], [5.93, 2.59, 26.24]], "largest_force_eV_per_A": 0.063}, "notes_on_the_results": {"warnings": ["The joined cell has rearranged, moving an atom of O in BaTiO₃ by 1.2 Å and an atom of O in HfO₂ by 2.0 Å, and another search could end elsewhere.", "The crystals have begun to react or mix, and the values include that. These atoms have lost at least half of their shortest bonds to their own crystal, and are bonded to the other: 2 O of BaTiO₃ (from Ti to Hf)."]}, "run_times": ["structure search with the learned potential PET-MAD and D3 (205 atoms): 687 s on 16 vCPUs (AMD EPYC).", "r²SCAN+rVV10 potentials and edges of a bulk crystal in our DFT code, 2 runs (5 to 6 atoms): 4 to 17 s each on 16 vCPUs (AMD EPYC, Intel Xeon).", "HSE06 band edges of a bulk crystal in our DFT code, 2 runs (5 to 6 atoms): 7 to 19 s each on 16 vCPUs (AMD EPYC, Intel Xeon).", "r²SCAN+rVV10 relaxation of a slab in our DFT code, 5 runs (100 to 205 atoms): 50 to 766 s each on 16 vCPUs (AMD EPYC, Intel Xeon).", "r²SCAN+rVV10 single point of a slab in our DFT code, 5 runs (100 to 205 atoms): 44 to 600 s each on 16 vCPUs (AMD EPYC)."]}